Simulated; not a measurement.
{"formula": "Fr3P2Cl9", "space_group": "P-3m1", "property": "Bader charges", "method": {"name": "r²SCAN+rVV10, with Bader's analysis of the density", "program": "our DFT code", "known_error": "In our tests on over 100 crystals, our DFT code's and VASP's mean charges of an element differed by 0.01 e in the median, and by about 0.3 e at most, in perchlorates, where our DFT code's match a calculation with all the electrons."}, "notes": ["Sites are numbered by element in the order of the structure's list, and are given only where an element's atoms differ by 0.05 e or more.", "A Bader charge is not an oxidation state: in a salt it's usually smaller, and in an alloy it also counts how the atoms share the space.", "Our own script averages the atoms' charges, and gives any maximum of the density on a bond between two like atoms of a non-metal or metalloid to those atoms.", "The values leave out spin–orbit coupling.", "The remaining notes are on the crystal's structure and ground state.", "Nearly all the compounds of Fr from which the hull is built are copies of like elements' compounds, so a missing competing phase is likelier than usual.", "The gap of a halide in r²SCAN+rVV10 is typically 25 to 35% too narrow, by our tests."], "values": {"mean_charges_e": {"Fr": 0.89, "P": 1.27, "Cl": -0.58}, "charges_of_unlike_sites_e": {"Cl1": -0.65, "Cl2": -0.55}, "mean_basin_volumes_Å3": {"Fr": 39.7, "P": 12.6, "Cl": 30.1}}, "structure": {"cell": {"a": 7.374, "c": 8.892}, "sites": [["Fr", "1a", 0, 0, 0], ["Fr", "2d", "1/3", "2/3", 0.3158], ["P", "2d", "1/3", "2/3", 0.8121], ["Cl", "3e", 0.5, 0, 0], ["Cl", "6i", 0.1872, 0.8128, 0.6766]], "relaxed_in": "r²SCAN+rVV10", "starting_structure": "a guess, made by putting other elements into another crystal's structure, with its cell estimated from like compounds, by learned potentials and a fit to DFT's volumes"}, "ground_state": {"method": "r²SCAN+rVV10", "program": "our DFT code", "energy_above_hull_meV_per_atom": 0, "magnetic_order": "none"}, "run_times": {"this_property": ["Our DFT code, r²SCAN+rVV10 single point with Bader charges (14 atoms, 5×5×5 k-mesh): 53 s on 4 vCPUs (Intel Xeon)."]}}